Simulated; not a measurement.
{"formula": "RaS", "space_group": "Fm-3m", "property": "band gap", "method": {"name": "HSE06, without phonons or spin–orbit coupling, but for the values that name the coupling", "program": "dft", "known_error": "In our tests on 150 semiconductors to which it gave 1 to 4 eV, HSE06 missed the measured gap by 0.3 eV on average, and was up to about 1 eV too narrow in ionic ones."}, "notes": ["The change that spin–orbit coupling makes to the gap is from HSE06 made self-consistent with it.", "In our tests on 16 gaps under 4 eV, HSE06 with the coupling was 0.2 eV narrower than measured on average, and it can be 1 eV narrower in an ionic crystal.", "The remaining notes are on the crystal's structure and ground state.", "Nearly all the compounds of Ra from which the hull is built are copies of like elements' compounds, so a missing competing phase is likelier than usual."], "values": {"band_gap_eV": 3.31, "gap_type": "direct", "valence_top_at": "X", "conduction_bottom_at": "X", "least_direct_gap_eV": 3.31, "band_gap_with_spin_orbit_eV": 3.1, "least_direct_gap_with_spin_orbit_eV": 3.1}, "structure": {"cell": {"a": 6.585}, "sites": [["Ra", "4a", 0, 0, 0], ["S", "4b", 0.5, 0.5, 0.5]], "relaxed_in": "r²SCAN+rVV10", "starting_structure": "a guess, made by putting other elements into another crystal's structure, with its cell estimated from like compounds, by learned potentials and a fit to DFT's volumes"}, "ground_state": {"method": "r²SCAN+rVV10", "program": "dft", "energy_above_hull_meV_per_atom": 0, "band_gap_eV": 2.68, "band_gap_with_spin_orbit_eV": 2.5, "magnetic_order": "none"}, "run_times": {"this_property": ["HSE06 single point with band energies (2 atoms, 5×5×5 k-mesh, bands at 2 k-points): 7 s on 16 vCPUs (AMD EPYC).", "HSE06 single point (2 atoms, 4×4×4 k-mesh): 4 s on 16 vCPUs (AMD EPYC).", "HSE06+SOC single point (2 atoms, 4×4×4 k-mesh): 56 s on 16 vCPUs (AMD EPYC).", "Together these used 18 vCPU-minutes."]}}